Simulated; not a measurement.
{"formula": "Gd3CBr5", "space_group": "P-1", "property": "magnetic ground state among collinear orders", "method": {"name": "r²SCAN+rVV10", "program": "dft", "known_error": "On compounds whose moments are Gd's in our tests, it told rightly whether a magnet has a net moment or is an antiferromagnet in 74 of 88, and gave a net moment to 14 of the 68 antiferromagnets. Its competing phases and elements may have used any of our builds. Put on one zero, their energies agreed within 0.13 meV per atom in nine of ten, but about one magnetic run in fifty ended in another state."}, "notes": ["The moments are spins alone, and a site's is that within a sphere whose radius is about 0.4 of its atom's shortest bond.", "A label such as Gd1 counts that element's sites, in the structure's order."], "caution": "Some of these results are doubtful; see the notes after them.", "structure": {"cell": {"a": 7.301, "b": 8.792, "c": 8.853, "alpha": 108.08, "beta": 97.12, "gamma": 105.46}, "sites": [["Gd", "2i", 0.0241, 0.2172, 0.4191], ["Gd", "2i", 0.1107, 0.5443, 0.2673], ["Gd", "2i", 0.3972, 0.6535, 0.6997], ["C", "2i", 0.0968, 0.5343, 0.5469], ["Br", "2i", 0.094, 0.876, 0.3162], ["Br", "2i", 0.1746, 0.2261, 0.1358], ["Br", "2i", 0.2613, 0.5852, 0.9684], ["Br", "2i", 0.358, 0.9749, 0.7819], ["Br", "2i", 0.4541, 0.3129, 0.5906]], "relaxed_in": "r²SCAN+rVV10", "starting_structure": "a guess, made by putting other elements into another crystal's structure, and relaxing or resizing it with learned potentials"}, "values": {"magnetic_order": "antiferromagnetic", "kind_of_order_is_decided_in_this_method": true, "net_moment_μB_per_formula_unit": 0.0, "site_moments_μB": {"Gd1": [7.02, -7.02], "Gd2": [7.01, -7.01], "Gd3": [6.84, -6.84]}, "list_of_orders": [{"order": "spins opposed in none of the Gd1–Gd2 pairs at 3.39 Å, all at 3.43 Å, none of the Gd1–Gd3 pairs at 3.70 Å, none of the Gd2–Gd3 pairs at 4.39 Å, all of the Gd2–Gd2 pairs at 4.56 Å, all of the Gd1–Gd2 pairs at 5.89 Å, none of the Gd2–Gd3 pairs at 5.93 Å and all of the Gd1–Gd2 pairs at 6.08 Å", "energy_meV_per_magnetic_atom": -32}, {"order": "spins opposed in none of the Gd1–Gd2 pairs at 3.39 Å, all at 3.43 Å, none of the Gd1–Gd3 pairs at 3.70 Å, none of the Gd2–Gd3 pairs at 4.39 Å, none of the Gd2–Gd2 pairs at 4.56 Å, all of the Gd1–Gd2 pairs at 5.89 Å, all of the Gd2–Gd3 pairs at 5.93 Å and all of the Gd1–Gd2 pairs at 6.08 Å", "energy_meV_per_magnetic_atom": -32}, {"order": "the ground state's order (spins opposed in none of the Gd1–Gd2 pairs at 3.39 Å, all at 3.43 Å, none of the Gd1–Gd3 pairs at 3.70 Å, all of the Gd2–Gd3 pairs at 4.39 Å, all of the Gd2–Gd2 pairs at 4.56 Å, all of the Gd1–Gd2 pairs at 5.89 Å, none of the Gd2–Gd3 pairs at 5.93 Å and none of the Gd1–Gd2 pairs at 6.08 Å)", "energy_meV_per_magnetic_atom": -32}, {"order": "parallel spins", "energy_meV_per_magnetic_atom": 0}]}, "ground_state": {"method": "r²SCAN+rVV10", "program": "dft", "energy_above_hull_meV_per_atom": 0}, "notes_on_the_results": {"notes": ["By their coarse meshes of k-points, the list's energies can be several meV off.", "Learned potentials relaxed some other structures of this formula and put them higher, and DFT didn't calculate them, so one may still be lower.", "Spins are parallel out to 3.35 Å, and opposed in all of the Gd1–Gd2 pairs at 3.48 Å and in none of the Gd1–Gd3 pairs at 3.70 Å. The pairs that Br bridges at over 140° are Gd–Br–Gd at 5.87 Å (168°), all opposed; and Gd–Br–Gd at 5.92 Å (175°) and 6.08 Å (170°), all parallel.", "This is the lowest state found from 41 collinear starts. The list's distances and energies, per Gd, are from rougher runs with fewer k-points, on the structure relaxed from parallel spins. With the two compared states relaxed and with the full k-points, this state lies 33 meV per Gd below parallel spins. The order that is lowest in the list has no final run to set against this one, so the pattern of the opposed spins is in doubt. The list leaves out further states, from −32 up.", "At its size, the gap in r²SCAN+rVV10 is typically 20 to 40% too narrow, by our tests, and can be under half the real one."]}}